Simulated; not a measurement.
{"material": "P2₁2₁2₁ As₂O₅(100) on Pna2₁ BiInO₃(110)", "family": "junctions of semiconductors and insulators", "design": {"substrate": "BiInO3", "film": "As2O5", "fit": 1}, "method": "One abrupt interface between two stoichiometric slabs in vacuum, at 0 K, with the film strained to the substrate. Indices are on the axes of each space group's standard setting. Each crystal was relaxed beforehand in r²SCAN+rVV10 in VASP. The learned potential PET-MAD ranked its faces and endings, and with D3 chose the arrangement, and but for magnetic metals and some other magnets set the film's thinning and inner displacements and each slab's far face, which DFT holds as they are. r²SCAN+rVV10 in our DFT code (PAW, 480 eV, dipole correction) relaxed up to 6 Å on each side of the interface, and the same atoms of each slab alone, for up to three pairs of endings. The values are those of the pair with the highest work of separation less the cost of its two cuts, which is the potential's less what the bare slabs gain in DFT. Band edges are those of the unstrained bulk crystals in HSE06, plus any spin–orbit shift, lined up by the atoms' potentials in each slab's middle, and followed to the interface along any field there. The spin–orbit shifts of BiInO₃ are HSE06's own, on that build. They're how far the whole zone's edges move, against the mean potential, when the coupling is turned on. The spin–orbit shifts of As₂O₅ are from r²SCAN in VASP.", "check_against_measurements": {"summary": "The valence offsets were compared with published measurements on 103 pairs, whatever face was measured, and the conduction offsets on 40, many of them derived from measured gaps. They were 0.91 and 0.93 eV off (root mean square). Half of the valence offsets were within 0.38 eV, but 19 missed by over 1 eV, and the worst by 3.9 eV. Sorted afterwards, those with a face that is said to be made neutral by a partly filled plane, or with a warning of a field, did no better than predicting no change, and those with a gap of over 6 eV were about 1.2 eV off. The work and the dipole are unchecked. About a fifth of the library was added after this comparison: most of its magnets, ordered alloys and semimetals, every crystal of over 24 atoms, and those with Pr, Nd or a noble gas.", "properties": {"valence offset": {"bar": "missed, with a mean error in a change of 0.92 eV, against a bar of 0.35 and 1.76 for predicting no change", "least_change_taken_as_resolved": "0.95 eV"}, "conduction offset": {"bar": "missed, with a mean error in a change of 0.70 eV, against a bar of 0.35 and 1.42 for predicting no change", "least_change_taken_as_resolved": "0.95 eV"}}}, "warnings": ["Only those faces of As₂O₅ that have small cells were tried, so it may have one of lower energy.", "Nothing tests how far the two crystals would react in time, or whether this interface could be grown. Other faces, endings or oxygen contents can give very different values."], "caution": "Some of these results are doubtful; see the notes after them.", "substrate": {"formula": "BiInO3", "space_group": "Pna2_1", "lattice_lengths_A": [5.972, 5.618, 8.322], "face": "(110)", "cells_in_the_ending": 1, "outer_planes_before_relaxing": "Bi₂O₂, O₂ at 1.4 Å, O₂ at 1.7 Å, In₄O at 2.1 Å (the cut goes through a plane of Bi₄O₄, and leaves it partly filled, with Bi₂O₂)", "on_the_relaxed_bare_face": "each element's outermost atom lies at a depth of 0.0 Å for O, 0.3 Å for Bi and 1.9 Å for In", "hse06_gap_eV": 3.68, "r2scan_rvv10_gap_without_spin_orbit_coupling_eV": 3.42, "spin_orbit_coupling_included": true, "bare_ionisation_energy_eV": 6.25, "bare_electron_affinity_eV": 2.57}, "film": {"formula": "As2O5", "space_group": "P2_12_12_1", "lattice_lengths_A": [4.635, 8.477, 8.655], "face": "(100)", "cells_in_the_ending": 1, "outer_planes_before_relaxing": "AsO, O₂ at 0.9 Å, AsO₂ at 1.3 Å, AsO₂ at 2.2 Å (the cut goes through a plane of As₂O₃, and leaves it partly filled, with AsO)", "on_the_relaxed_bare_face": "each element's outermost atom lies at a depth of 0.0 Å for O and 0.1 Å for As", "note": "The lattice lengths are the unstrained crystal's, and the bare levels the strained film's.", "hse06_gap_eV": 3.79, "r2scan_rvv10_gap_without_spin_orbit_coupling_eV": 2.52, "spin_orbit_coupling_included": true, "bare_ionisation_energy_eV": 8.82, "bare_electron_affinity_eV": 5.03}, "fit": "1 cell of As₂O₅(100) on 1 of BiInO₃(110), in 68.2 Å² and 212 atoms; the film is strained by −3.3% and −3.9% in the plane and +3.0% along its normal", "values": {"valence_offset_eV": -0.43, "conduction_offset_eV": -0.32, "work_of_separation_J_per_m2": 1.9, "shortest_distance_across_A": 1.75, "interface_dipole_eV": 2.14, "alignment": "staggered (type II), with the lower conduction edge in As₂O₅ and the higher valence edge in BiInO₃"}, "standard_errors": {}, "definitions": {"valence_offset_eV": "The film's valence edge less the substrate's.", "conduction_offset_eV": "The film's conduction edge less the substrate's.", "work_of_separation_J_per_m2": "The energy to part the interface into two relaxed slabs, with the film still strained.", "shortest_distance_across_A": "The shortest distance between an atom of the substrate and one of the film.", "interface_dipole_eV": "How far joining raises the film's levels against the substrate's, from where a common vacuum level puts them."}, "search": ["the learned potential PET-MAD, with D3's dispersion, relaxed 108 placings of 9 pairs of endings, and has a work of separation of 1.89 J/m² for this one", "BiInO₃ ends, before relaxing and in one cell of its face, in Bi₂O₂, O₂ at 1.4 Å, O₂ at 1.7 Å, In₄O at 2.1 Å (the cut goes through a plane of Bi₄O₄, and leaves it partly filled, with Bi₂O₂)", "As₂O₅ ends, before relaxing and in one cell of its face, in AsO, O₂ at 0.9 Å, AsO₂ at 1.3 Å, AsO₂ at 2.2 Å (the cut goes through a plane of As₂O₃, and leaves it partly filled, with AsO)", "As₂O₅ is chiral, and the search may have laid it in either hand"], "other_endings": ["in the same DFT with BiInO₃ ending in another arrangement of the same planes, which ranks 0.18 J/m² behind: valence offset −0.37 eV, conduction offset −0.26 eV, dipole +2.52 eV and work of separation 1.60 J/m², with a bare ionisation energy of 5.93 eV for BiInO₃ and As–O nearest across (its joined cell's furthest atom, of O, moved 0.90 Å)", "in the same DFT with BiInO₃ ending in another arrangement of the same planes and As₂O₅ ending in AsO, AsO₂ at 1.2 Å, O at 1.4 Å, O at 1.8 Å (the cut goes through a plane of As₂O₃, and leaves it partly filled, with AsO), which ranks 0.28 J/m² behind: valence offset −1.97 eV, conduction offset −1.86 eV, dipole +1.02 eV and work of separation 1.52 J/m², with a bare ionisation energy of 5.93 eV for BiInO₃, a bare ionisation energy of 8.92 eV for As₂O₅ and As–O nearest across (its joined cell's furthest atom, of Bi, moved 1.23 Å; less sure, for a rearranged joined cell)"], "bonding": "shortest distance across 1.75 Å (As–O, the film's atom first); contacts within 1.17 times their covalent radii and 0.7 Å of both atoms' shortest: As–O 5.9 per nm² at 1.75–1.83 Å, O–Bi 4.4 per nm² at 2.09–2.16 Å, O–In 2.9 per nm² at 2.11–2.15 Å", "structure": {"cell_A": [[8.199, 0.0, 0.0], [0.0, 8.322, 0.0], [0.0, 0.0, 53.76]], "symbols": "O O Bi Bi O O O O In In In In O O O O Bi Bi O O O O Bi Bi O O O O In In In In O O O O Bi Bi O O O O Bi Bi O O O O In In In In O O O O Bi Bi O O O O Bi Bi O O O O In In In In O O O O Bi Bi O O O O Bi Bi O O O O In In In In O O O O Bi Bi O O As O O O As O O O O As As O O O O O O As As O O O O As As O O O O O O As As O O O O As As O O O O O O As As O O O O As As O O O O O O As As O O O O As As O O O O O O As As O O O O As As O O O O O O As As O O O O As As O O O O O O As As O O O O As O O O As", "substrate_atoms": 100, "positions_from_the_learned_potential_A": [[2.92, 5.25, 6.83], [8.0, 5.93, 6.76], [0.98, 4.32, 7.06], [4.97, 4.27, 7.07], [5.21, 6.03, 8.14], [6.96, 3.77, 8.15], [5.2, 1.1, 8.52], [2.43, 8.14, 8.61], [3.12, 6.22, 8.69], [7.14, 1.85, 8.89], [7.25, 6.09, 8.72], [3.21, 1.72, 8.86], [3.89, 3.71, 8.86], [1.15, 5.23, 9.08], [7.47, 8.07, 9.44], [1.05, 1.97, 9.44], [1.21, 0.0, 10.54], [5.32, 8.3, 10.58], [6.74, 5.41, 10.76], [6.38, 1.95, 10.89], [3.67, 6.05, 10.77], [3.42, 1.2, 10.93], [4.83, 4.21, 11.0], [0.74, 4.13, 11.1], [0.91, 6.07, 12.14], [2.69, 3.87, 12.21], [0.85, 1.2, 12.48], [6.38, 8.03, 12.61], [7.02, 6.02, 12.88], [2.92, 1.86, 12.89], [2.93, 6.02, 12.89], [7.02, 1.86, 12.89], [7.67, 3.87, 13.16], [4.99, 5.37, 13.29], [3.16, 8.03, 13.54], [4.95, 1.94, 13.61], [5.1, 8.31, 14.69], [1.01, 8.31, 14.7], [2.39, 5.37, 14.89], [2.08, 1.94, 14.91], [7.62, 6.1, 14.95], [7.3, 1.2, 14.98], [0.49, 4.15, 15.17], [4.6, 4.15, 15.18], [4.75, 6.1, 16.26], [6.54, 3.87, 16.32], [4.7, 1.2, 16.57], [2.03, 8.03, 16.7], [2.67, 6.02, 16.98], [6.77, 1.86, 16.98], [6.78, 6.02, 16.98], [2.67, 1.86, 16.98], [3.32, 3.87, 17.26], [0.64, 5.37, 17.39], [7.01, 8.03, 17.64], [0.6, 1.94, 17.7], [0.75, 8.31, 18.78], [4.86, 8.31, 18.79], [6.24, 5.37, 18.98], [5.93, 1.94, 19.01], [3.27, 6.1, 19.04], [2.95, 1.2, 19.07], [4.34, 4.15, 19.26], [0.25, 4.15, 19.27], [0.4, 6.1, 20.35], [2.19, 3.87, 20.41], [0.35, 1.2, 20.66], [5.88, 8.03, 20.79], [6.52, 6.02, 21.07], [2.42, 1.86, 21.07], [2.43, 6.02, 21.07], [6.52, 1.86, 21.07], [7.17, 3.87, 21.35], [4.49, 5.37, 21.48], [2.7, 8.03, 21.73], [4.46, 1.99, 21.76], [4.61, 0.02, 22.87], [0.52, 0.03, 22.94], [1.88, 5.43, 23.06], [1.62, 1.93, 23.13], [7.14, 6.1, 23.13], [6.86, 1.29, 23.17], [0.02, 4.15, 23.29], [4.08, 4.17, 23.29], [4.22, 6.11, 24.34], [6.01, 3.94, 24.4], [4.21, 1.38, 24.61], [1.51, 8.12, 24.95], [2.23, 6.16, 25.11], [6.2, 1.95, 25.1], [6.27, 5.97, 25.21], [2.28, 1.74, 25.26], [2.24, 3.82, 25.63], [0.21, 5.27, 25.51], [6.54, 7.96, 25.66], [0.1, 2.5, 25.76], [7.9, 0.51, 27.38], [4.56, 0.0, 27.17], [5.95, 1.61, 27.12], [2.82, 1.42, 27.47], [6.69, 0.4, 46.83], [2.55, 1.23, 47.0], [5.31, 1.49, 46.54], [7.86, 1.48, 46.03], [3.72, 1.16, 45.92], [6.41, 7.47, 45.56], [3.88, 7.86, 45.28], [7.49, 3.65, 44.39], [1.84, 4.07, 44.61], [8.06, 2.08, 44.44], [5.18, 7.02, 44.37], [1.31, 5.31, 44.16], [3.84, 2.27, 44.6], [1.46, 1.53, 44.17], [6.11, 5.51, 44.03], [3.73, 6.14, 43.72], [7.0, 1.23, 43.46], [2.6, 2.71, 43.36], [7.79, 5.38, 43.48], [5.34, 7.89, 42.93], [7.95, 7.16, 43.11], [3.91, 3.68, 42.6], [1.27, 3.09, 42.26], [3.67, 5.32, 42.23], [6.91, 8.3, 42.13], [3.12, 1.31, 42.23], [7.75, 4.86, 41.86], [2.1, 5.6, 41.68], [5.87, 1.36, 41.3], [0.16, 0.62, 41.26], [4.9, 5.5, 41.11], [1.05, 4.26, 40.95], [4.23, 1.13, 40.95], [6.61, 7.29, 40.69], [3.92, 7.81, 40.59], [8.03, 3.19, 40.16], [2.46, 3.68, 40.03], [0.09, 1.55, 39.82], [5.16, 6.78, 39.78], [0.75, 5.54, 39.7], [4.14, 1.96, 39.48], [1.7, 1.26, 39.35], [6.14, 5.42, 39.02], [3.7, 6.12, 38.89], [7.08, 1.39, 38.67], [2.68, 2.61, 38.59], [7.75, 5.7, 38.54], [5.37, 7.85, 38.34], [8.01, 7.34, 38.2], [3.91, 3.65, 37.77], [1.28, 3.14, 37.62], [3.66, 5.29, 37.42], [6.78, 0.07, 37.39], [2.95, 1.29, 37.31], [7.77, 4.87, 37.08], [2.06, 5.58, 36.95], [5.77, 1.4, 36.64], [0.06, 0.71, 36.51], [4.87, 5.46, 36.27], [1.06, 4.23, 36.2], [4.16, 1.12, 36.17], [6.57, 7.32, 35.96], [3.92, 7.81, 35.82], [8.03, 3.19, 35.39], [2.46, 3.68, 35.25], [0.09, 1.55, 35.05], [5.16, 6.78, 35.0], [0.75, 5.54, 34.92], [4.14, 1.96, 34.7], [1.7, 1.26, 34.58], [6.14, 5.42, 34.24], [3.7, 6.12, 34.11], [7.08, 1.39, 33.89], [2.68, 2.61, 33.81], [7.75, 5.7, 33.77], [5.37, 7.85, 33.56], [8.01, 7.34, 33.43], [3.93, 3.63, 33.01], [1.31, 3.22, 32.87], [3.69, 5.27, 32.68], [6.78, 0.07, 32.63], [2.97, 1.35, 32.45], [7.84, 4.91, 32.29], [2.14, 5.6, 32.07], [5.78, 1.42, 31.83], [0.14, 0.71, 31.85], [4.95, 5.46, 31.61], [1.12, 4.26, 31.38], [4.18, 1.09, 31.33], [6.61, 7.3, 31.21], [3.94, 7.75, 31.14], [8.06, 3.2, 30.65], [2.5, 3.58, 30.43], [0.14, 1.56, 30.42], [5.19, 6.72, 30.3], [0.75, 5.46, 29.99], [4.15, 1.8, 29.77], [1.66, 1.2, 29.71], [6.15, 5.3, 29.6], [3.69, 6.02, 29.44], [7.2, 1.18, 29.3], [2.7, 2.53, 28.93], [7.66, 5.46, 28.89], [5.48, 7.8, 28.97], [7.97, 6.79, 27.97], [3.92, 3.6, 28.1], [1.28, 3.32, 28.14], [3.79, 5.27, 27.93], [7.44, 4.28, 27.61], [2.39, 5.91, 27.2], [5.1, 5.74, 27.01], [0.7, 3.92, 26.59]], "relaxed_positions_A": [[2.92, 5.25, 6.83], [8.0, 5.93, 6.76], [0.98, 4.32, 7.06], [4.97, 4.27, 7.07], [5.21, 6.03, 8.14], [6.96, 3.77, 8.15], [5.2, 1.1, 8.52], [2.43, 8.14, 8.61], [3.12, 6.22, 8.69], [7.14, 1.85, 8.89], [7.25, 6.09, 8.72], [3.21, 1.72, 8.86], [3.89, 3.71, 8.86], [1.15, 5.23, 9.08], [7.47, 8.07, 9.44], [1.05, 1.97, 9.44], [1.21, 0.0, 10.54], [5.32, 8.3, 10.58], [6.74, 5.41, 10.76], [6.38, 1.95, 10.89], [3.67, 6.05, 10.77], [3.42, 1.2, 10.93], [4.83, 4.21, 11.0], [0.74, 4.13, 11.1], [0.91, 6.07, 12.14], [2.69, 3.87, 12.21], [0.85, 1.2, 12.48], [6.38, 8.03, 12.61], [7.02, 6.02, 12.88], [2.92, 1.86, 12.89], [2.93, 6.02, 12.89], [7.02, 1.86, 12.89], [7.67, 3.87, 13.16], [4.99, 5.37, 13.29], [3.16, 8.03, 13.54], [4.95, 1.94, 13.61], [5.1, 8.31, 14.69], [1.01, 8.31, 14.7], [2.39, 5.37, 14.89], [2.08, 1.94, 14.91], [7.62, 6.1, 14.95], [7.3, 1.2, 14.98], [0.49, 4.15, 15.17], [4.6, 4.15, 15.18], [4.75, 6.1, 16.26], [6.54, 3.87, 16.32], [4.7, 1.2, 16.57], [2.03, 8.03, 16.7], [2.67, 6.02, 16.98], [6.77, 1.86, 16.98], [6.78, 6.02, 16.98], [2.67, 1.86, 16.98], [3.32, 3.87, 17.26], [0.64, 5.37, 17.39], [7.01, 8.03, 17.64], [0.6, 1.94, 17.7], [0.75, 8.31, 18.78], [4.86, 8.31, 18.79], [6.24, 5.37, 18.98], [5.93, 1.94, 19.01], [3.27, 6.1, 19.04], [2.95, 1.2, 19.07], [4.34, 4.15, 19.26], [0.25, 4.15, 19.27], [0.4, 6.1, 20.35], [2.19, 3.87, 20.41], [0.35, 1.2, 20.66], [5.88, 8.03, 20.79], [6.52, 6.02, 21.07], [2.42, 1.86, 21.07], [2.43, 6.02, 21.07], [6.52, 1.86, 21.07], [7.17, 3.87, 21.35], [4.49, 5.37, 21.48], [2.71, 8.04, 21.72], [4.47, 1.98, 21.75], [4.6, 0.02, 22.87], [0.51, 0.03, 22.95], [1.89, 5.42, 23.07], [1.63, 1.92, 23.12], [7.12, 6.09, 23.13], [6.87, 1.3, 23.17], [0.02, 4.15, 23.28], [4.09, 4.18, 23.3], [4.21, 6.1, 24.35], [6.0, 3.94, 24.41], [4.21, 1.36, 24.62], [1.49, 8.12, 24.96], [2.22, 6.16, 25.12], [6.2, 1.94, 25.1], [6.26, 5.96, 25.2], [2.28, 1.74, 25.26], [2.24, 3.82, 25.64], [0.21, 5.27, 25.52], [6.55, 7.96, 25.65], [0.09, 2.51, 25.75], [7.9, 0.5, 27.38], [4.54, 0.01, 27.17], [5.94, 1.61, 27.12], [2.83, 1.42, 27.49], [6.69, 0.39, 46.82], [2.54, 1.23, 46.99], [5.31, 1.49, 46.54], [7.86, 1.48, 46.03], [3.72, 1.16, 45.92], [6.41, 7.47, 45.55], [3.88, 7.85, 45.27], [7.48, 3.65, 44.38], [1.84, 4.06, 44.61], [8.06, 2.07, 44.44], [5.18, 7.02, 44.37], [1.31, 5.31, 44.16], [3.84, 2.27, 44.59], [1.46, 1.53, 44.16], [6.11, 5.51, 44.02], [3.73, 6.14, 43.71], [7.0, 1.23, 43.46], [2.59, 2.7, 43.36], [7.79, 5.38, 43.47], [5.34, 7.89, 42.92], [7.95, 7.15, 43.11], [3.91, 3.68, 42.59], [1.27, 3.09, 42.25], [3.67, 5.32, 42.22], [6.91, 8.3, 42.13], [3.12, 1.31, 42.22], [7.75, 4.86, 41.85], [2.1, 5.6, 41.67], [5.87, 1.36, 41.29], [0.16, 0.62, 41.26], [4.9, 5.5, 41.11], [1.04, 4.26, 40.94], [4.22, 1.13, 40.95], [6.61, 7.28, 40.68], [3.92, 7.81, 40.59], [8.03, 3.19, 40.16], [2.46, 3.68, 40.02], [0.08, 1.55, 39.81], [5.16, 6.78, 39.77], [0.75, 5.53, 39.69], [4.14, 1.96, 39.47], [1.69, 1.26, 39.35], [6.14, 5.42, 39.01], [3.7, 6.12, 38.88], [7.08, 1.38, 38.66], [2.68, 2.61, 38.58], [7.75, 5.7, 38.54], [5.37, 7.85, 38.33], [8.01, 7.34, 38.2], [3.9, 3.65, 37.77], [1.28, 3.14, 37.62], [3.66, 5.29, 37.42], [6.78, 0.07, 37.39], [2.95, 1.29, 37.31], [7.77, 4.87, 37.07], [2.05, 5.58, 36.95], [5.77, 1.4, 36.63], [0.06, 0.71, 36.5], [4.87, 5.46, 36.27], [1.06, 4.23, 36.2], [4.16, 1.12, 36.16], [6.56, 7.32, 35.95], [3.92, 7.81, 35.81], [8.03, 3.19, 35.38], [2.46, 3.68, 35.25], [0.08, 1.55, 35.04], [5.16, 6.78, 35.0], [0.75, 5.53, 34.92], [4.14, 1.96, 34.7], [1.69, 1.26, 34.57], [6.14, 5.42, 34.24], [3.7, 6.12, 34.11], [7.08, 1.38, 33.89], [2.68, 2.61, 33.81], [7.75, 5.7, 33.76], [5.37, 7.85, 33.56], [8.01, 7.34, 33.42], [3.92, 3.63, 33.01], [1.31, 3.22, 32.86], [3.68, 5.27, 32.67], [6.78, 0.07, 32.62], [2.97, 1.35, 32.45], [7.83, 4.89, 32.29], [2.13, 5.6, 32.06], [5.78, 1.42, 31.84], [0.13, 0.71, 31.85], [4.95, 5.46, 31.62], [1.11, 4.26, 31.38], [4.19, 1.08, 31.34], [6.59, 7.3, 31.21], [3.93, 7.75, 31.13], [8.06, 3.2, 30.65], [2.49, 3.57, 30.44], [0.13, 1.55, 30.41], [5.17, 6.71, 30.3], [0.74, 5.45, 30.0], [4.16, 1.81, 29.79], [1.65, 1.21, 29.71], [6.15, 5.31, 29.6], [3.69, 6.02, 29.44], [7.19, 1.17, 29.3], [2.71, 2.52, 28.94], [7.66, 5.46, 28.89], [5.46, 7.79, 28.96], [7.99, 6.8, 27.99], [3.92, 3.61, 28.12], [1.29, 3.31, 28.14], [3.79, 5.28, 27.93], [7.44, 4.29, 27.62], [2.38, 5.9, 27.2], [5.1, 5.72, 27.0], [0.71, 3.92, 26.6]], "largest_force_eV_per_A": 0.238}, "notes_on_the_results": {"warnings": ["BiInO₃'s bare levels, and so the dipole, are those of its partly filled plane, and may be far from a real surface's. So may the line-up, where the crystals hardly bond.", "As₂O₅'s bare levels, and so the dipole, are those of its partly filled plane, and may be far from a real surface's. So may the line-up, where the crystals hardly bond.", "The crystals have begun to react or mix, and the values include that. These atoms have lost at least half of their shortest bonds to their own crystal, and are bonded to the other: 1 O of As₂O₅ (from As to In).", "The comparison with measurements had no search of the whole zone, and took every spin–orbit shift from r²SCAN, so it doesn't test how the edges of BiInO₃ are found here."]}, "run_times": ["structure search with the learned potential PET-MAD and D3 (212 atoms): 2,010 s on 16 vCPUs (AMD EPYC).", "r²SCAN+rVV10 potentials and edges of a bulk crystal in our DFT code, 2 runs (20 to 28 atoms): 10 to 23 s each on 16 vCPUs (AMD EPYC, Intel Xeon).", "HSE06 band edges of a bulk crystal in our DFT code, 2 runs (20 to 28 atoms): 13 to 14 s each on 60 vCPUs (AMD EPYC).", "r²SCAN+rVV10 relaxation of a slab in our DFT code, 7 runs (100 to 212 atoms): 80 to 932 s each on 16 vCPUs (AMD EPYC).", "r²SCAN+rVV10 single point of a slab in our DFT code, 3 runs (212 atoms): 182 to 219 s each on 60 vCPUs (AMD EPYC).", "r²SCAN+rVV10 single point of a slab in our DFT code, 4 runs (100 to 112 atoms): 95 to 123 s each on 16 vCPUs (AMD EPYC).", "HSE06 band edges of BiInO₃, at listed points and over the zone, in our DFT code (20 atoms): 39 s on 16 vCPUs (Intel Xeon).", "HSE06 band edges of BiInO₃ over the zone, without and with spin–orbit coupling, each started from r²SCAN, in our DFT code (20 atoms): 426 s on 16 vCPUs (Intel Xeon).", "HSE06 band edges of As₂O₅, at listed points and over the zone, in our DFT code (28 atoms): 21 s on 16 vCPUs (AMD EPYC)."]}